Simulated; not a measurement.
{"series": "Diffusion of Si in place of Al, with one Al vacancy, along grain boundaries of Al3Sc (L12)", "what_changes": "the boundary", "about": "These values are gathered from the members' own records, and the series may have further members that aren't given here. A pair of members is compared in the methods that have both. The methods disagree on it if two put it in opposite orders, each by more than any stated margin, and it's otherwise too close to tell if one is within that margin. Signs are counted likewise. A percentage is null where the mean size is within the margin. Agreement between methods doesn't show that they're right.", "quantities": [{"quantity": "migration barrier in the easiest direction, in eV", "methods_and_checks": ["r²SCAN forms and saddles in the DFT code, from a learned potential's search, with the other methods as single points on those structures, scaled to their own lattices. They're at 0 K, with one defect in a small periodic cell. Each migration barrier counts from the lowest state in its own cell, so a boundary that binds the mover can have a higher one than the crystal and still carry more. A migration barrier leaves out the cost of forming the defect. Antisites weren't sought beside a guest, while one of the host's own defects stands for any small group that was found with that atom less or more. Too few measurements could be compared to pass or fail our migration barriers in conducting compounds. The mean error of r²SCAN was 1.56 eV for 3 loosely measured activation energies of guests in films of TiN (205% of their size, with all of ours too high). Such measurements disagree widely, and a film may have open gaps between its grains."], "members": [{"member": "Σ11 (113)[1-10] symmetric tilt boundary", "note": "At the boundary a lone Al vacancy's lowest form has antisites in r²SCAN. Those weren't sought systematically beside the guest, so the pair may be only metastable, and its values don't compare with that vacancy's.", "r²SCAN": 1.07, "PBEsol": 0.99, "RPBE": 0.93}, {"member": "Σ5 (210)[001] symmetric tilt boundary", "r²SCAN": 1.24, "PBEsol": 1.04, "RPBE": 1.02}, {"member": "Σ3 (112)[1-10] symmetric tilt boundary", "r²SCAN": 1.37, "PBEsol": 1.35, "RPBE": 1.22}, {"member": "Σ5 (310)[001] symmetric tilt boundary", "r²SCAN": 1.62, "PBEsol": 1.53, "RPBE": 1.37}], "agreement": {"margin": 0.05, "all methods": {"on_each_member's_sign": {"agree": 4, "disagree": 0}, "on_each_pair's_order": {"agree": 5, "disagree": 0, "too_close_to_tell": 1}}, "PBEsol against r²SCAN": {"on_each_member's_sign": {"agree": 4, "disagree": 0}, "on_each_pair's_order": {"agree": 5, "disagree": 0, "too_close_to_tell": 1}, "mean_difference": -0.0975, "mean_absolute_difference_as_percent_of_the_mean_size": 7.4, "mean_absolute_difference_in_changes_between_members_as_percent_of_their_mean_size": 30.9}, "RPBE against r²SCAN": {"on_each_member's_sign": {"agree": 4, "disagree": 0}, "on_each_pair's_order": {"agree": 6, "disagree": 0}, "mean_difference": -0.19, "mean_absolute_difference_as_percent_of_the_mean_size": 14.3, "mean_absolute_difference_in_changes_between_members_as_percent_of_their_mean_size": 22.5}}}, {"quantity": "segregation energy of the lowest state, in eV (negative where it's bound)", "methods_and_checks": ["r²SCAN forms and saddles in the DFT code, from a learned potential's search, with the other methods as single points on those structures, scaled to their own lattices. They're at 0 K, with one defect in a small periodic cell. Each migration barrier counts from the lowest state in its own cell, so a boundary that binds the mover can have a higher one than the crystal and still carry more. A migration barrier leaves out the cost of forming the defect. Antisites weren't sought beside a guest, while one of the host's own defects stands for any small group that was found with that atom less or more. Too few measurements could be compared to pass or fail our migration barriers in conducting compounds. The mean error of r²SCAN was 1.56 eV for 3 loosely measured activation energies of guests in films of TiN (205% of their size, with all of ours too high). Such measurements disagree widely, and a film may have open gaps between its grains. "], "members": [{"member": "Σ11 (113)[1-10] symmetric tilt boundary", "note": "At the boundary a lone Al vacancy's lowest form has antisites in r²SCAN. Those weren't sought systematically beside the guest, so the pair may be only metastable, and its values don't compare with that vacancy's.", "r²SCAN": -0.17, "PBEsol": -0.13, "RPBE": -0.12}, {"member": "Σ5 (210)[001] symmetric tilt boundary", "r²SCAN": -1.3, "PBEsol": -1.34, "RPBE": -1.17}, {"member": "Σ3 (112)[1-10] symmetric tilt boundary", "r²SCAN": -0.94, "PBEsol": -0.85, "RPBE": -0.77}, {"member": "Σ5 (310)[001] symmetric tilt boundary", "r²SCAN": -1.62, "PBEsol": -1.51, "RPBE": -1.39}], "agreement": {"margin": 0.05, "all methods": {"on_each_member's_sign": {"agree": 4, "disagree": 0}, "on_each_pair's_order": {"agree": 6, "disagree": 0}}, "PBEsol against r²SCAN": {"on_each_member's_sign": {"agree": 4, "disagree": 0}, "on_each_pair's_order": {"agree": 6, "disagree": 0}, "mean_difference": 0.05, "mean_absolute_difference_as_percent_of_the_mean_size": 6.9, "mean_absolute_difference_in_changes_between_members_as_percent_of_their_mean_size": 10.6}, "RPBE against r²SCAN": {"on_each_member's_sign": {"agree": 4, "disagree": 0}, "on_each_pair's_order": {"agree": 6, "disagree": 0}, "mean_difference": 0.145, "mean_absolute_difference_as_percent_of_the_mean_size": 14.4, "mean_absolute_difference_in_changes_between_members_as_percent_of_their_mean_size": 12.3}}}, {"quantity": "migration barrier in the easiest direction less the perfect crystal's, in eV", "methods_and_checks": ["r²SCAN forms and saddles in the DFT code, from a learned potential's search, with the other methods as single points on those structures, scaled to their own lattices. They're at 0 K, with one defect in a small periodic cell. Each migration barrier counts from the lowest state in its own cell, so a boundary that binds the mover can have a higher one than the crystal and still carry more. A migration barrier leaves out the cost of forming the defect. Antisites weren't sought beside a guest, while one of the host's own defects stands for any small group that was found with that atom less or more. Too few measurements could be compared to pass or fail our migration barriers in conducting compounds. The mean error of r²SCAN was 1.56 eV for 3 loosely measured activation energies of guests in films of TiN (205% of their size, with all of ours too high). Such measurements disagree widely, and a film may have open gaps between its grains."], "members": [{"member": "Σ11 (113)[1-10] symmetric tilt boundary", "note": "At the boundary a lone Al vacancy's lowest form has antisites in r²SCAN. Those weren't sought systematically beside the guest, so the pair may be only metastable, and its values don't compare with that vacancy's.", "r²SCAN": -0.1, "PBEsol": -0.07, "RPBE": -0.05}, {"member": "Σ5 (210)[001] symmetric tilt boundary", "r²SCAN": 0.07, "PBEsol": -0.02, "RPBE": 0.03}, {"member": "Σ3 (112)[1-10] symmetric tilt boundary", "r²SCAN": 0.2, "PBEsol": 0.29, "RPBE": 0.23}, {"member": "Σ5 (310)[001] symmetric tilt boundary", "r²SCAN": 0.45, "PBEsol": 0.47, "RPBE": 0.38}], "agreement": {"margin": 0.05, "all methods": {"on_each_member's_sign": {"agree": 2, "disagree": 0, "too_close_to_tell": 2}, "on_each_pair's_order": {"agree": 5, "disagree": 0, "too_close_to_tell": 1}}, "PBEsol against r²SCAN": {"on_each_member's_sign": {"agree": 3, "disagree": 0, "too_close_to_tell": 1}, "on_each_pair's_order": {"agree": 5, "disagree": 0, "too_close_to_tell": 1}, "mean_difference": 0.0125, "mean_absolute_difference_as_percent_of_the_mean_size": 28.0, "mean_absolute_difference_in_changes_between_members_as_percent_of_their_mean_size": 30.9}, "RPBE against r²SCAN": {"on_each_member's_sign": {"agree": 2, "disagree": 0, "too_close_to_tell": 2}, "on_each_pair's_order": {"agree": 6, "disagree": 0}, "mean_difference": -0.0075, "mean_absolute_difference_as_percent_of_the_mean_size": 23.2, "mean_absolute_difference_in_changes_between_members_as_percent_of_their_mean_size": 24.2}}}, {"quantity": "activation energy of that mover's dilute flux in the easiest direction less the perfect crystal's, in eV (with the segregation energy counted)", "methods_and_checks": ["r²SCAN forms and saddles in the DFT code, from a learned potential's search, with the other methods as single points on those structures, scaled to their own lattices. They're at 0 K, with one defect in a small periodic cell. Each migration barrier counts from the lowest state in its own cell, so a boundary that binds the mover can have a higher one than the crystal and still carry more. A migration barrier leaves out the cost of forming the defect. Antisites weren't sought beside a guest, while one of the host's own defects stands for any small group that was found with that atom less or more. Too few measurements could be compared to pass or fail our migration barriers in conducting compounds. The mean error of r²SCAN was 1.56 eV for 3 loosely measured activation energies of guests in films of TiN (205% of their size, with all of ours too high). Such measurements disagree widely, and a film may have open gaps between its grains. "], "members": [{"member": "Σ11 (113)[1-10] symmetric tilt boundary", "note": "At the boundary a lone Al vacancy's lowest form has antisites in r²SCAN. Those weren't sought systematically beside the guest, so the pair may be only metastable, and its values don't compare with that vacancy's.", "r²SCAN": -0.27, "PBEsol": -0.19, "RPBE": -0.17}, {"member": "Σ5 (210)[001] symmetric tilt boundary", "r²SCAN": -1.22, "PBEsol": -1.36, "RPBE": -1.14}, {"member": "Σ3 (112)[1-10] symmetric tilt boundary", "r²SCAN": -0.74, "PBEsol": -0.56, "RPBE": -0.54}, {"member": "Σ5 (310)[001] symmetric tilt boundary", "r²SCAN": -1.17, "PBEsol": -1.05, "RPBE": -1.0}], "agreement": {"margin": 0.05, "all methods": {"on_each_member's_sign": {"agree": 4, "disagree": 0}, "on_each_pair's_order": {"agree": 5, "disagree": 0, "too_close_to_tell": 1}}, "PBEsol against r²SCAN": {"on_each_member's_sign": {"agree": 4, "disagree": 0}, "on_each_pair's_order": {"agree": 5, "disagree": 0, "too_close_to_tell": 1}, "mean_difference": 0.06, "mean_absolute_difference_as_percent_of_the_mean_size": 15.3, "mean_absolute_difference_in_changes_between_members_as_percent_of_their_mean_size": 30.5}, "RPBE against r²SCAN": {"on_each_member's_sign": {"agree": 4, "disagree": 0}, "on_each_pair's_order": {"agree": 5, "disagree": 0, "too_close_to_tell": 1}, "mean_difference": 0.137, "mean_absolute_difference_as_percent_of_the_mean_size": 16.2, "mean_absolute_difference_in_changes_between_members_as_percent_of_their_mean_size": 13.1}}}]}